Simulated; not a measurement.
{"material": "F-43m AlSb(110) on Fm-3m PbSe(110)", "family": "junctions of semiconductors and insulators", "design": {"substrate": "PbSe", "film": "AlSb", "fit": 1}, "method": "One abrupt interface between two stoichiometric slabs in vacuum, at 0 K, with the film strained to the substrate. Indices are on the axes of each space group's standard setting. Each crystal was relaxed beforehand in r²SCAN+rVV10 in VASP. The learned potential PET-MAD ranked its faces and endings, and with D3 chose the arrangement, and but for magnetic metals and some other magnets set the film's thinning and inner displacements and each slab's far face, which DFT holds as they are. r²SCAN+rVV10 in our DFT code (PAW, 480 eV, dipole correction) relaxed up to 6 Å on each side of the interface, and the same atoms of each slab alone, for up to three pairs of endings. The values are those of the pair with the highest work of separation less the cost of its two cuts, which is the potential's less what the bare slabs gain in DFT. Band edges are those of the unstrained bulk crystals in HSE06, plus any spin–orbit shift, lined up by the atoms' potentials in each slab's middle, and followed to the interface along any field there. The spin–orbit shifts of PbSe are HSE06's own, on that build. They're how far the whole zone's edges move, against the mean potential, when the coupling is turned on. The spin–orbit shifts of AlSb are from r²SCAN in VASP.", "check_against_measurements": {"summary": "The valence offsets were compared with published measurements on 103 pairs, whatever face was measured, and the conduction offsets on 40, many of them derived from measured gaps. They were 0.91 and 0.93 eV off (root mean square). Half of the valence offsets were within 0.38 eV, but 19 missed by over 1 eV, and the worst by 3.9 eV. Sorted afterwards, those with a face that is said to be made neutral by a partly filled plane, or with a warning of a field, did no better than predicting no change, and those with a gap of over 6 eV were about 1.2 eV off. The work and the dipole are unchecked. About a fifth of the library was added after this comparison: most of its magnets, ordered alloys and semimetals, every crystal of over 24 atoms, and those with Pr, Nd or a noble gas.", "properties": {"valence offset": {"bar": "missed, with a mean error in a change of 0.92 eV, against a bar of 0.35 and 1.76 for predicting no change", "least_change_taken_as_resolved": "0.95 eV"}, "conduction offset": {"bar": "missed, with a mean error in a change of 0.70 eV, against a bar of 0.35 and 1.42 for predicting no change", "least_change_taken_as_resolved": "0.95 eV"}}}, "known_limit": "Our DFT code often warns that a k-mesh, which is shifted off Γ, lacks the crystal's symmetry. For 107 bulk crystals with that warning, the HSE06 gaps were within 0.1 eV of VASP's. Its effect on the slabs is untested.", "warnings": ["Nothing tests how far the two crystals would react in time, or whether this interface could be grown. Other faces, endings or oxygen contents can give very different values."], "caution": "Some of these results are doubtful; see the notes after them.", "substrate": {"formula": "PbSe", "space_group": "Fm-3m", "lattice_lengths_A": [6.145, 6.145, 6.145], "face": "(110)", "cells_in_the_ending": 1, "outer_planes_before_relaxing": "PbSe, PbSe at 2.2 Å", "on_the_relaxed_bare_face": "each element's outermost atom lies at a depth of 0.0 Å for Se and 0.1 Å for Pb", "hse06_gap_eV": 0.15, "r2scan_rvv10_gap_without_spin_orbit_coupling_eV": 0.57, "spin_orbit_coupling_included": true, "bare_ionisation_energy_eV": 4.68, "bare_electron_affinity_eV": 4.53}, "film": {"formula": "AlSb", "space_group": "F-43m", "lattice_lengths_A": [6.165, 6.165, 6.165], "face": "(110)", "cells_in_the_ending": 1, "outer_planes_before_relaxing": "AlSb, AlSb at 2.2 Å", "on_the_relaxed_bare_face": "each element's outermost atom lies at a depth of 0.0 Å for Sb and 0.8 Å for Al", "note": "The lattice lengths are the unstrained crystal's, and the bare levels the strained film's.", "hse06_gap_eV": 1.55, "r2scan_rvv10_gap_without_spin_orbit_coupling_eV": 1.45, "spin_orbit_coupling_included": true, "bare_ionisation_energy_eV": 5.04, "bare_electron_affinity_eV": 3.49}, "fit": "1 cell of AlSb(110) on 1 of PbSe(110), with [1-10] along [1-10], in 26.7 Å² and 44 atoms; the film is strained by −0.3% and −0.3% in the plane and +0.3% along its normal", "values": {"valence_offset_eV": null, "conduction_offset_eV": null, "work_of_separation_J_per_m2": 1.1, "shortest_distance_across_A": 2.44, "interface_dipole_eV": null, "alignment": null}, "standard_errors": {}, "definitions": {"valence_offset_eV": "The film's valence edge less the substrate's.", "conduction_offset_eV": "The film's conduction edge less the substrate's.", "work_of_separation_J_per_m2": "The energy to part the interface into two relaxed slabs, with the film still strained.", "shortest_distance_across_A": "The shortest distance between an atom of the substrate and one of the film.", "interface_dipole_eV": "How far joining raises the film's levels against the substrate's, from where a common vacuum level puts them."}, "search": ["the learned potential PET-MAD, with D3's dispersion, relaxed 32 placings, and has a work of separation of 1.06 J/m² for this one", "PbSe ends, before relaxing and in one cell of its face, in PbSe, PbSe at 2.2 Å", "AlSb ends, before relaxing and in one cell of its face, in AlSb, AlSb at 2.2 Å"], "other_endings": [], "bonding": "shortest distance across 2.44 Å (Al–Se, the film's atom first); contacts within 1.17 times their covalent radii and 0.7 Å of both atoms' shortest: Al–Se 3.7 per nm² at 2.44 Å, Sb–Pb 7.5 per nm² at 3.29 Å", "structure": {"cell_A": [[4.345, 0.0, 0.0], [0.0, 6.145, 0.0], [0.0, 0.0, 60.48]], "symbols": "Pb Se Pb Se Pb Se Pb Se Pb Se Pb Se Pb Se Pb Se Pb Se Pb Se Pb Se Al Sb Al Sb Al Sb Al Sb Al Sb Al Sb Al Sb Al Sb Al Sb Al Sb Al Sb", "substrate_atoms": 22, "positions_from_the_learned_potential_A": [[0.0, 0.2, 7.28], [4.34, 2.99, 7.24], [2.17, 3.08, 9.18], [2.17, 6.14, 9.21], [0.0, 0.03, 11.59], [0.0, 3.04, 11.59], [2.17, 3.07, 13.67], [2.17, 0.0, 13.67], [0.0, 0.0, 15.84], [0.0, 3.07, 15.84], [2.17, 3.07, 18.02], [2.17, 0.0, 18.02], [0.0, 0.0, 20.19], [0.0, 3.07, 20.19], [2.17, 3.07, 22.36], [2.17, 0.0, 22.36], [4.34, 0.0, 24.53], [4.34, 3.07, 24.57], [2.17, 3.06, 26.78], [2.17, 0.01, 26.66], [4.34, 6.12, 28.84], [4.34, 3.24, 28.94], [4.34, 1.84, 52.44], [2.17, 0.59, 53.24], [2.18, 5.43, 50.91], [0.0, 3.87, 50.76], [0.0, 2.31, 48.6], [2.17, 0.76, 48.65], [2.17, 5.4, 46.44], [4.34, 3.85, 46.44], [4.34, 2.33, 44.25], [2.17, 0.78, 44.25], [2.17, 5.4, 42.07], [4.34, 3.85, 42.07], [4.34, 2.33, 39.88], [2.17, 0.78, 39.88], [2.17, 5.4, 37.69], [4.34, 3.85, 37.69], [0.0, 2.33, 35.51], [2.17, 0.79, 35.53], [2.18, 5.41, 33.35], [0.0, 3.89, 33.34], [0.0, 2.32, 31.21], [2.17, 0.72, 31.15]], "relaxed_positions_A": [[0.0, 0.2, 7.28], [4.34, 2.99, 7.24], [2.17, 3.08, 9.18], [2.17, 6.14, 9.21], [0.0, 0.03, 11.59], [0.0, 3.04, 11.59], [2.17, 3.07, 13.67], [2.17, 0.0, 13.67], [0.0, 0.0, 15.84], [0.0, 3.07, 15.84], [2.17, 3.07, 18.02], [2.17, 0.0, 18.02], [0.0, 0.0, 20.19], [0.0, 3.07, 20.19], [2.17, 3.07, 22.36], [2.17, 0.0, 22.36], [4.34, -0.02, 24.52], [4.34, 3.1, 24.57], [2.17, 3.03, 26.75], [2.17, 0.03, 26.67], [4.34, 6.09, 28.8], [4.34, 3.18, 28.93], [4.34, 1.85, 52.45], [2.17, 0.6, 53.26], [2.18, 5.44, 50.92], [0.0, 3.89, 50.78], [0.0, 2.32, 48.62], [2.18, 0.77, 48.66], [2.17, 5.41, 46.45], [4.34, 3.87, 46.45], [4.35, 2.34, 44.27], [2.17, 0.79, 44.27], [2.17, 5.41, 42.08], [4.34, 3.87, 42.08], [4.35, 2.34, 39.89], [2.17, 0.79, 39.89], [2.17, 5.41, 37.71], [4.34, 3.87, 37.71], [0.0, 2.34, 35.52], [2.17, 0.8, 35.54], [2.17, 5.42, 33.35], [0.0, 3.89, 33.35], [-0.0, 2.32, 31.21], [2.17, 0.73, 31.15]], "largest_force_eV_per_A": 0.045}, "notes_on_the_results": {"warnings": ["Spin–orbit coupling may close or invert PbSe's gap, so its edges may be out by a few tenths of an eV.", "The comparison with measurements had no search of the whole zone, and took every spin–orbit shift from r²SCAN, so it doesn't test how the edges of PbSe are found here."], "why_null": "Values of valence_offset_eV, conduction_offset_eV, interface_dipole_eV and alignment that aren't known to be sound are left out."}, "run_times": ["structure search with the learned potential PET-MAD and D3 (44 atoms): 98 s on 16 vCPUs (AMD EPYC).", "r²SCAN+rVV10 potentials and edges of a bulk crystal in our DFT code, 2 runs (2 atoms): 4 to 8 s each on 16 vCPUs (AMD EPYC).", "HSE06 band edges of a bulk crystal in our DFT code, 2 runs (2 atoms): 6 to 15 s each on 16 vCPUs (AMD EPYC).", "r²SCAN+rVV10 relaxation of a slab in our DFT code, 3 runs (22 to 44 atoms): 21 to 81 s each on 16 vCPUs (AMD EPYC).", "r²SCAN+rVV10 single point of a slab in our DFT code, 3 runs (22 to 44 atoms): 11 to 50 s each on 16 vCPUs (AMD EPYC).", "HSE06 band edges of PbSe, at listed points and over the zone, in our DFT code (2 atoms): 9 s on 16 vCPUs (Intel Xeon).", "HSE06 band edges of PbSe over the zone, without and with spin–orbit coupling, each started from r²SCAN, in our DFT code (2 atoms): 41 s on 16 vCPUs (Intel Xeon).", "HSE06 band edges of AlSb, at listed points and over the zone, in our DFT code (2 atoms): 10 s on 16 vCPUs (AMD EPYC)."]}